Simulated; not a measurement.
{"formula": "LiCa2ReN4", "space_group": "P2_1/m", "property": "band gap", "method": {"name": "HSE06, without phonons or spin–orbit coupling, but for the values that name the coupling", "program": "dft", "known_error": "In our tests on 150 semiconductors to which it gave 1 to 4 eV, HSE06 missed the measured gap by 0.3 eV on average, and was up to about 1 eV too narrow in ionic ones."}, "notes": ["HSE06's band edges were sought on its k-mesh, at points where the ground state's bands lie at or near their edges, and where its own levels pointed to a narrower gap. So a place that symmetry doesn't fix is usually taken from those bands, and is only rough.", "The change that spin–orbit coupling makes to the gap is from HSE06 made self-consistent with it.", "Coordinates of k are in the reciprocal axes of the conventional cell."], "values": {"band_gap_eV": 2.73, "gap_type": "indirect", "valence_top_at": "near k = (0.53, 0, −0.24)", "conduction_bottom_at": "Γ", "least_direct_gap_eV": 2.78, "least_direct_gap_at": "Γ", "band_gap_with_spin_orbit_eV": 2.74, "least_direct_gap_with_spin_orbit_eV": 2.79}, "structure": {"cell": {"a": 5.861, "b": 5.747, "c": 6.56, "beta": 106.26}, "sites": [["Li", "2e", 0.21, 0.25, 0.3094], ["Ca", "2e", 0.7308, 0.25, 0.4325], ["Ca", "2e", 0.7743, 0.25, 0.9477], ["Re", "2e", 0.2331, 0.25, 0.8039], ["N", "2e", 0.4083, 0.25, 0.0785], ["N", "2e", 0.4267, 0.25, 0.6289], ["N", "4f", 0.0327, 0.0033, 0.7521]], "relaxed_in": "r²SCAN", "starting_structure": "a guess, made by putting other elements into another crystal's structure, and relaxing or resizing it with learned potentials"}, "ground_state": {"method": "r²SCAN", "program": "dft", "energy_above_hull_meV_per_atom": 0, "band_gap_eV": 2.05, "band_gap_with_spin_orbit_eV": 2.06, "magnetic_order": "none"}, "run_times": {"this_property": ["HSE06 single point with band energies, 2 runs (16 atoms): 14 s (3×3×3 k-mesh, bands at 1 k-point) and 30 s (40 k-points, bands at 3 k-points) on 16 vCPUs (Intel Xeon).", "HSE06+SOC single point with band energies (16 atoms, 3×3×3 k-mesh, bands at 1 k-point): 52 s on 16 vCPUs (Intel Xeon).", "Together these used 26 vCPU-minutes."]}}